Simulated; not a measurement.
{"material": "amorphous Ge₁₆Sb₁₃Te₃₆.₉Se₃₄.₁", "family": "chalcogenide glasses", "design": {"Ge": 16, "As": 0, "Sb": 13, "Si": 0, "Ga": 0, "chalcogens": {"Te": 52, "Se": 48}}, "nominal_atomic_percent": {"Ge": 16, "Sb": 13, "Te": 36.92, "Se": 34.08}, "method": "One small cell of this glass, which a learned potential quenched from the melt. r²SCAN-D3 in the DFT code relaxed the atoms without spin, in a cell whose volume the potential had set, and HSE06 was run on the result. A gap lies between a cell's highest filled and lowest empty levels at Γ. The gap without tail states leaves about four orbitals per hundred atoms out of each band. The formation energy is from the elements' crystals, with no correction. The quench is many orders of magnitude faster than any real melt's, and the glass has no hydrogen or pores, so a deposited film may be denser or lighter. This composition may crystallise or unmix when it is really melted. In tests r²SCAN-D3 lowered the potential's resting cells by 20 to 75 meV/atom, so the potential's structures are approximate.", "check_against_measurements": "None of these values has been checked against measurements.", "atoms_in_the_cell": {"Ge": 13, "Sb": 10, "Se": 27, "Te": 29}, "shows_crystalline_order": false, "formation_energy_ev_per_atom": -0.07, "r2scan_gap_ev": 0.669, "r2scan_gap_without_tail_states_ev": 1.192, "hse06_gap_ev": 0.971, "hse06_gap_without_tail_states_ev": 1.565, "relaxation": {"converged": true, "steps": 19, "energy_change_ev": -3.241, "largest_force_left_ev_per_angstrom": 0.048}, "structure_from_the_learned_potential": {"cubic_cell_side_angstrom": 13.866, "positions_angstrom": {"Ge": [[4.525, 3.056, 10.637], [4.464, 1.943, 2.966], [3.994, 12.246, 3.165], [7.163, 12.01, 10.93], [2.074, 2.271, 12.925], [9.157, 2.65, 0.048], [4.553, 5.555, 2.917], [1.122, 5.386, 4.08], [9.262, 6.261, 13.585], [11.741, 13.405, 8.162], [10.227, 13.659, 11.883], [1.408, 2.055, 2.843], [8.133, 1.246, 2.702]], "Sb": [[8.503, 12.369, 7.029], [3.363, 11.424, 13.244], [0.536, 9.755, 11.354], [5.997, 8.262, 13.281], [4.593, 8.867, 4.771], [2.573, 4.835, 0.041], [11.243, 13.454, 1.641], [0.252, 8.189, 7.914], [0.089, 12.961, 5.562], [1.029, 5.181, 10.411]], "Se": [[1.208, 7.75, 3.722], [9.307, 13.17, 3.382], [9.554, 3.145, 2.347], [5.364, 3.831, 1.505], [5.895, 10.928, 3.78], [13.673, 4.865, 5.974], [10.163, 11.986, 13.546], [7.79, 7.435, 1.155], [1.014, 0.896, 0.679], [8.196, 4.377, 12.59], [7.485, 1.008, 0.432], [13.789, 0.634, 7.678], [0.5, 6.01, 12.812], [3.267, 4.494, 4.654], [0.353, 4.263, 2.141], [11.748, 11.572, 6.657], [11.159, 5.645, 0.998], [2.934, 9.094, 12.148], [6.505, 1.533, 4.375], [4.223, 1.377, 12.295], [8.081, 0.351, 10.994], [11.923, 12.734, 10.448], [11.101, 1.854, 12.766], [6.136, 6.874, 4.078], [9.777, 0.738, 7.668], [3.371, 7.022, 1.484], [4.682, 13.793, 1.508]], "Te": [[12.569, 11.174, 2.706], [12.348, 7.901, 0.705], [0.471, 2.429, 10.861], [6.172, 9.128, 7.092], [8.842, 10.768, 9.34], [8.57, 6.24, 7.731], [1.388, 10.644, 8.83], [4.228, 5.478, 11.636], [9.807, 4.021, 6.646], [12.907, 1.234, 4.068], [4.581, 7.756, 8.942], [6.861, 3.369, 9.476], [5.349, 3.65, 7.197], [4.857, 12.155, 9.704], [5.893, 13.476, 7.55], [2.334, 10.684, 1.924], [0.761, 12.339, 12.433], [8.724, 9.522, 5.065], [2.588, 6.683, 7.333], [10.568, 9.294, 2.471], [3.082, 2.653, 8.48], [13.331, 8.858, 5.24], [6.75, 11.037, 13.378], [7.359, 7.761, 10.82], [3.06, 13.655, 5.152], [9.962, 7.96, 11.757], [10.303, 8.283, 6.955], [12.473, 6.169, 9.34], [11.436, 5.132, 4.752]]}}, "structure_relaxed_by_dft": {"cubic_cell_side_angstrom": 13.866, "positions_angstrom": {"Ge": [[4.268, 3.047, 10.519], [4.805, 1.975, 3.644], [4.059, 12.29, 3.266], [7.038, 11.851, 10.922], [1.92, 2.568, 12.882], [9.217, 2.38, 13.856], [4.667, 5.51, 3.174], [1.057, 5.42, 4.09], [9.16, 6.057, 13.608], [11.838, 13.247, 8.147], [10.254, 13.444, 11.849], [1.62, 2.039, 2.701], [8.441, 1.021, 2.785]], "Sb": [[8.848, 12.421, 6.953], [3.032, 11.866, 13.452], [0.405, 9.86, 11.508], [6.04, 8.119, 12.95], [4.412, 8.758, 4.248], [2.534, 4.975, 0.107], [11.535, 13.264, 1.509], [0.598, 8.131, 7.72], [0.376, 12.827, 5.412], [1.18, 5.512, 10.412]], "Se": [[1.206, 7.813, 3.753], [9.712, 12.971, 3.357], [10.038, 2.738, 2.21], [5.472, 3.725, 1.901], [5.921, 10.743, 3.238], [13.601, 4.963, 5.991], [10.3, 11.792, 13.497], [7.5, 7.211, 1.024], [0.761, 1.179, 0.504], [8.165, 4.141, 12.627], [7.521, 0.817, 0.578], [0.145, 0.225, 7.726], [0.541, 6.209, 12.816], [3.116, 4.469, 4.785], [0.41, 4.233, 2.128], [11.298, 11.456, 6.661], [10.942, 5.517, 1.212], [2.873, 9.528, 12.302], [7.123, 1.48, 4.644], [3.947, 1.447, 12.208], [8.039, 0.143, 11.169], [11.751, 12.351, 10.351], [11.082, 1.694, 12.488], [6.115, 6.788, 4.563], [9.992, 0.788, 7.769], [3.685, 7.266, 1.937], [4.773, 0.164, 1.883]], "Te": [[12.579, 10.83, 2.521], [12.003, 7.796, 0.941], [0.507, 2.719, 10.634], [5.822, 10.125, 6.573], [8.491, 10.605, 9.212], [8.641, 5.627, 7.632], [0.96, 10.612, 8.865], [4.276, 5.437, 11.551], [9.505, 4.169, 5.296], [13.256, 1.11, 3.95], [4.916, 8.533, 8.653], [6.588, 2.66, 9.231], [5.234, 4.019, 7.209], [4.701, 12.468, 9.902], [5.8, 0.152, 7.995], [2.079, 11.059, 2.159], [0.543, 12.543, 12.336], [8.408, 9.333, 5.311], [3.205, 6.9, 7.333], [10.19, 9.379, 2.381], [2.74, 2.957, 8.391], [13.345, 8.918, 5.29], [6.752, 10.856, 13.319], [7.655, 7.326, 10.73], [3.251, 13.108, 5.612], [10.111, 7.786, 11.941], [9.864, 7.996, 7.231], [12.639, 6.89, 9.44], [11.511, 5.793, 4.684]]}}, "run_times": ["a learned potential's quench at 0.5 K/ps in LAMMPS, 4 melts to a run, 4 runs (399 to 401 atoms): 4,295 to 4,703 s each on 4 vCPUs (Intel Xeon).", "a learned potential's quench of 6 small cells in LAMMPS (79 atoms): 148 s on 4 vCPUs (Intel Xeon).", "r²SCAN-D3 relaxation, 6 runs (76 to 80 atoms): 156 to 1,074 s each on 16 vCPUs (AMD EPYC, Intel Xeon).", "r²SCAN-D3 single point, 6 runs (76 to 80 atoms): 9 to 29 s each on 16 vCPUs (AMD EPYC, Intel Xeon).", "HSE06 single point, 6 runs (76 to 80 atoms): 31 to 71 s each on 16 vCPUs (AMD EPYC, Intel Xeon)."]}